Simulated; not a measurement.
{"formula": "PtP2O6", "space_group": "Pmna", "property": "surface energy and band edges", "of": {"face": "(0 0 1)", "terminations": ["2 O, with 2 O at 0.33 Å and PtP2 at 1.07 Å beneath it as cut", "2 O, with PtP2 at 0.74 Å beneath it as cut"]}, "method": {"name": "r²SCAN on a slab", "program": "dft"}, "notes": ["The cut breaks 3.5 P–O (1.59 Å) bonds per nm², for the two new faces together.", "The slab's two sides differ, so its energy and stress are their means, and any pair of numbers is in the order of the terminations.", "The slab is bare and stoichiometric. A learned potential (PET-OMat) chose its cut.", "The values leave out spin–orbit coupling.", "The remaining notes are on the crystal's structure and ground state.", "In our tests on compounds of Rh, Ir, Pd, Pt or Au with oxygen or a halogen, the gap in r²SCAN was typically 30 to 50% narrower than HSE06's, which may itself be too wide.", "With spin–orbit coupling a gap in r²SCAN is usually too narrow, so it needn't be nearer the real one than the gap without."], "caution": "Some of these results are doubtful; see the notes after them.", "structure": {"cell": {"a": 12.47, "b": 4.584, "c": 4.286}, "sites": [["Pt", "2a", 0, 0, 0], ["P", "4f", 0.1723, 0.5, 0], ["O", "4g", 0.25, 0.3531, 0.25], ["O", "8i", 0.114, 0.264, 0.8277]], "relaxed_in": "r²SCAN", "starting_structure": "a guess, made by putting other elements into another crystal's structure, and relaxing or resizing it with learned potentials", "slab": {"atoms": 90, "thickness_A": 21.4, "surface_cell": {"a": 4.58, "b": 12.47, "gamma": 90.0}}}, "values": {"mean_surface_energy_J_per_m2": null, "ionisation_energy_eV": null, "electron_affinity_eV": null}, "ground_state": {"method": "r²SCAN", "program": "dft", "energy_above_hull_meV_per_atom": 0, "magnetic_order": "none"}, "notes_on_the_results": {"notes": ["As cut, the slab has an electric field inside, from a polar cut or from charge that passes between its sides, and it wasn't relaxed. Another termination of this face needn't have one. Such a field tilts a slab's levels, and makes its energy depend on its thickness. So its figures are unreliable, and none is given as a value."], "on_the_method": {"known_error": "None applies, since it gives no value."}}, "run_times": {"this_property": ["The learned potential PET-OMat, first guess at the structure, which DFT may not use (18 atoms): 12 s on 4 vCPUs (AMD EPYC).", "The learned potential PET-OMat, screening and relaxations of candidate slabs, 3 runs (at most 128 atoms): from 4.6 min (1 face) to 22 min (13 faces) on 16 vCPUs (AMD EPYC), summing to 32 min.", "r²SCAN single point, 17 runs: from 13 s (36 atoms, 96 k-points) to 7.1 min (180 atoms, 35 k-points, cell with vacuum) on 16 vCPUs (AMD EPYC), summing to 27 min.", "r²SCAN single point, 3 runs: from 10 s (18 atoms, 60 k-points) to 24 s (36 atoms, 36 k-points) on 4 vCPUs (AMD EPYC), summing to 45 s.", "r²SCAN relaxation in a fixed cell, 7 runs (cell with vacuum): from 54 s (108 atoms, 4 k-points, 7 steps) to 8.6 min (180 atoms, 15 k-points, 8 steps) on 16 vCPUs (AMD EPYC), summing to 20 min.", "r²SCAN single point with band energies, 3 runs (180 atoms, cell with vacuum): from 3.2 min (6 k-points, bands at 12 k-points) to 9.8 min (35 k-points, bands at 14 k-points) on 16 vCPUs (AMD EPYC), summing to 19 min.", "r²SCAN single point with band energies (18 atoms, 36 k-points, bands at 1 k-point): 11 s on 4 vCPUs (AMD EPYC).", "HSE06 single point with band energies (18 atoms, 36 k-points, bands at 6 k-points): 21 s on 16 vCPUs (AMD EPYC).", "HSE06 single point, 3 runs (108 atoms, cell with vacuum): from 1.8 min (2 k-points) to 12 min (6 k-points) on 16 vCPUs (AMD EPYC), summing to 17 min.", "Together these used 30 vCPU-hours.", "These runs were for 5 cuts of its faces together."]}}